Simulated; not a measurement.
{"reaction": "Mo((CH3)3CN)2(N(CH3)2)2 + BH3 → MoH(BH2NC(CH3)3)((CH3)3CN)(N(CH3)2)2", "what": "Addition in the gas: the B–H bond of BH3 adds across Mo=(CH3)3CN, with H going to Mo.", "abbreviations": {"(CH3)3CN": "tert-butylimido, bound by N"}, "about": "One reaction of two uncharged molecules in the gas. The first is a precursor for atomic layer or chemical vapour deposition, a fragment of one or the product of its earlier exchanges, and the other a co-reactant, etchant, by-product or radical that it may meet. Such reactions run where doses overlap, and are only analogues of those on a surface. The reaction was listed by rule, so the same pair may react faster in another way, and its molecules may never have been made. Each is taken as a monomer, though some, such as BH3 and many of Al's, dimerise. Formulas show which atoms are joined, and no multiple bonds.", "method": {"program": "PySCF 2.15.1, in Gaussian basis sets with density fitting. Elements beyond Kr have scalar-relativistic core potentials, and lighter ones no relativity.", "search": "The learned potential OrbMol-v2 searched each molecule's shapes, conformers and spins. It sought the path from random guesses with the bonds half made, and by drawing the free molecules together, and followed each saddle down on both sides. Isomers of one complex are taken to interconvert freely.", "structures": "The lowest few forms of each molecule and the lowest path's saddles were relaxed in ωB97X-D3(BJ), in def2-TZVP with def2-SVP on C and H. So were that path's intermediates, and the reactants' complex and the deepest one where the potential binds them by over 34 kJ/mol, in one whole spin. That functional also gave the harmonic vibrations (by finite differences), the dipoles, the Mayer bond orders and the Hirshfeld charges, whose free atoms are spherical, spin-restricted Hartree–Fock ones.", "energies": "Single points on those structures in def2-TZVPD, with no counterpoise correction. ωB97M-V is the main method, and each molecule has the spin that is lowest in it. Open shells are unrestricted, and so is a singlet saddle, pair's complex or molecule with a partly filled d shell, where ωB97X-D3(BJ) finds that lower. Those states were tested for stability only in that functional, from which the others start. The d⁰ molecules of Cr, Ru and Os were tested too, unless a doubt says otherwise, but are taken as open shells only where all four functionals prefer that by 8 kJ/mol or more, since exact exchange favours it. Other singlet molecules are restricted and untested. r²SCAN has no exact exchange, and usually puts barriers too low. Spin–orbit coupling is left out, but for the levels of free O, OH and halogen atoms, which are from separate first-order PBE0 runs in our DFT code.", "thermal_terms": "Ideal gases at 1 bar, of rigid rotors with unscaled harmonic vibrations, each in one conformer. The entropy of modes under about 100 cm⁻¹ is damped by Grimme's formula. All the methods share these terms.", "rates": "Transition-state theory from the free reactants over each saddle, with Eckart's tunnelling. That is in series with their meeting, as hard spheres 5 Å across, and with the products' parting, by detailed balance with such a meeting (or for a single product, with its falling apart at kT/h). They're forward rates, in the limit of high pressure, with any complex in a steady state. An error of 10 kJ/mol changes one eightfold at 300 °C. The shared entropies' error can be tenfold too, and isn't in the spread."}, "known_errors": ["Against measurements on small molecules, ωB97M-V missed three of our five marks. Its reaction enthalpies are off by 7 kJ/mol on average (8%) in 27 cases with no transition metal, which passed, and by 20 (24%) in 14 with one, which missed. Its 16 rates of abstraction are off threefold on average, which passed. Its 12 other rates are off twentyfold, and their changes between like cases by 106%, which missed. The worst are its only two of transition metals: Ti(NMe2)4 with NH3 is ten million times too slow, for no known reason, and Fe(CO)4 with H2, which changes spin, 20,000 times too fast. Its 20 activation energies are off by 7 kJ/mol (42%), which missed. In that order CCSD(T), which lacks that Ti case, is off by 6%, 16%, elevenfold, eightfold and 21%. Four more cases have no calculated rate. Nearly all the rates are of silanes and germanes, and none is of Mo, W, Ru, Rh or Ir, nor of an exchange between centres, a silylation, an addition to an oxo or a transfer of O.", "In 47 random cases with a rate, most of them small, a separate search from other random starts gave one over ten times higher in 1 (2%), by 300,000 times, and over ten times lower in 2.", "DFT refines only the potential's lowest saddle for a stage, unless that fails. "], "molecules": {"Mo((CH3)3CN)2(N(CH3)2)2": {"spin": "singlet", "charges_e": ["Mo +0.76"], "dipole_D": 0.44, "symmetry_number": 2}, "BH3": {"spin": "singlet", "reacting_bonds": ["B–H 1.20 Å, order 0.98"], "charges_e": ["B +0.18"], "dipole_D": 0.0, "symmetry_number": 6}, "MoH(BH2NC(CH3)3)((CH3)3CN)(N(CH3)2)2": {"spin": "singlet", "reacting_bonds": ["Mo–H 1.71 Å, order 0.89", "B–N 1.38 Å, order 1.33"], "charges_e": ["Mo +0.74", "B +0.08"], "dipole_D": 2.9, "symmetry_number": 1}}, "the_parted_bond_in_the_product": "B–H 2.82 Å, order 0.00", "reaction_enthalpy_at_298_K_kJ_mol": {"ωB97M-V": -96.1, "PW6B95-D3(BJ)": -95.6, "PBE0-D3(BJ)": -94.8, "r²SCAN-D4": -93.3, "range": "2.8 kJ/mol, 3% of their mean size", "signs": "agree"}, "of_which_zero_point_kJ_mol": 17.5, "reaction_entropy_at_298_K_J_mol_K": -180.0, "ωB97M-V_reaction_free_energy_at_1_bar_kJ_mol": {"100 °C": -29.4, "200 °C": -12.1, "300 °C": 4.9, "400 °C": 21.7}, "paths": [{"whole_spin": "singlet", "tries": 124, "path": "The lowest found. A lower one may exist.", "stages": [{"no_barrier": "On the potential the free reactants can fall together into an intermediate with both the old and the new bonds with no barrier. ωB97X-D3(BJ) single points at 17 places on that approach, from +7 to -158 kJ/mol over those molecules in their lowest spins, show none over 4 kJ/mol, though one between two of them wouldn't show, and that functional and basis tend to bind more than ωB97M-V does."}, {"saddle_between": "an intermediate with both the old and the new bonds and the product, by descents on the potential, whose saddle is like this one", "imaginary_mode_cm-1": "257i", "enthalpy_over_the_free_reactants_at_298_K_kJ_mol": {"ωB97M-V": -83.7, "PW6B95-D3(BJ)": -82.3, "PBE0-D3(BJ)": -81.3, "r²SCAN-D4": -88.1, "range": "6.8 kJ/mol, 8% of their mean size", "signs": "agree"}, "of_which_zero_point_kJ_mol": 14.0, "entropy_at_298_K_J_mol_K": -191.5, "parting": ["B–H 2.02 Å, order 0.14"], "forming": ["Mo–H 1.73 Å, order 0.78", "B–N 1.41 Å, order 1.21"], "other_bonds_between_the_two": ["Mo–B 2.45 Å, order 0.28"], "charge_on_the_first_reactants_atoms_e": 0.13, "structure_Å": "Mo 0.00 0.00 0.00; C -1.89 0.68 3.94; H -0.94 1.04 4.38; H -2.49 1.55 3.65; H -2.44 0.12 4.71; C -1.59 -0.23 2.73; C -0.78 -1.44 3.20; H -0.55 -2.10 2.36; H 0.17 -1.11 3.65; H -1.34 -2.02 3.96; C -2.91 -0.68 2.08; H -3.51 -1.27 2.79; H -3.50 0.19 1.77; H -2.71 -1.29 1.20; N -0.77 0.54 1.78; C -1.18 -3.91 0.23; H -0.45 -4.09 1.04; H -2.11 -3.52 0.68; H -1.40 -4.88 -0.25; C -0.62 -2.93 -0.81; C -1.63 -2.70 -1.94; H -2.57 -2.31 -1.53; H -1.84 -3.64 -2.47; H -1.23 -1.96 -2.65; C 0.71 -3.45 -1.37; H 0.56 -4.43 -1.86; H 1.11 -2.75 -2.11; H 1.45 -3.57 -0.57; N -0.36 -1.66 -0.17; C 1.25 0.19 -2.71; H 1.99 -0.37 -2.14; H 1.77 1.01 -3.25; H 0.83 -0.48 -3.49; N 0.19 0.72 -1.85; C -0.75 1.48 -2.65; H -0.23 2.26 -3.23; H -1.29 0.84 -3.38; H -1.49 1.97 -2.01; C 2.70 1.40 -0.11; H 3.58 1.12 -0.73; H 3.08 1.92 0.79; H 2.08 2.10 -0.68; N 1.93 0.24 0.26; C 2.73 -0.79 0.91; H 3.20 -0.39 1.82; H 3.54 -1.14 0.24; H 2.11 -1.65 1.19; B -1.17 1.77 1.21; H -0.32 2.31 0.51; H -2.18 2.37 1.45; H -1.51 0.71 -0.46"}], "lowest_complexes_found": [{"what": "the reactants' complex", "enthalpy_over_the_free_reactants_at_298_K_kJ_mol": {"ωB97M-V": -163.8, "PW6B95-D3(BJ)": -168.6, "PBE0-D3(BJ)": -175.8, "r²SCAN-D4": -169.7, "range": "12.0 kJ/mol, 7% of their mean size", "signs": "agree"}, "entropy_at_298_K_J_mol_K": -175.0, "parting": ["B–H 1.29 Å, order 0.66"], "forming": ["Mo–H 1.94 Å, order 0.28", "B–N 3.32 Å, order 0.00"], "other_bonds_between_the_two": ["Mo–B 2.55 Å, order 0.16", "N–B 1.56 Å, order 0.74"], "charge_on_the_first_reactants_atoms_e": 0.29}, {"what": "an intermediate with both the old and the new bonds", "enthalpy_over_the_free_reactants_at_298_K_kJ_mol": {"ωB97M-V": -142.5, "PW6B95-D3(BJ)": -152.2, "PBE0-D3(BJ)": -154.8, "r²SCAN-D4": -150.6, "range": "12.3 kJ/mol, 8% of their mean size", "signs": "agree"}, "entropy_at_298_K_J_mol_K": -188.0, "parting": ["B–H 1.25 Å, order 0.72"], "forming": ["Mo–H 2.13 Å, order 0.25", "B–N 1.56 Å, order 0.70"], "other_bonds_between_the_two": ["Mo–B 2.54 Å, order 0.13"], "charge_on_the_first_reactants_atoms_e": 0.35}]}], "rates": {"°C": [100, 200, 300, 400], "log10_rate_constant_cm3_per_molecule_and_s": {"ωB97M-V": [-9.2, -9.2, -9.2, -9.4], "PW6B95-D3(BJ)": [-9.2, -9.2, -9.2, -9.5], "PBE0-D3(BJ)": [-9.2, -9.2, -9.2, -9.5], "r²SCAN-D4": [-9.2, -9.2, -9.1, -9.3], "range": [0.0, 0.0, 0.1, 0.2]}, "ωB97M-V_log10_chance_per_collision": [0.0, 0.0, -0.1, -0.3], "ωB97M-V_limited_at_300_°C_by": "the reactants' meeting, so this is only a ceiling, and the need to line up can make the real rate far lower", "ωB97M-V_tunnelling_factor_at_the_highest_saddle": [1.0, 1.0, 1.0, 1.0]}, "doubts": ["A single product has to lose its energy in collisions, so at a reactor's low pressure the rate can be far lower, or the product may fall apart in another way.", "Some of these results are doubtful; see the notes after them."], "notes_on_the_results": {"doubts": ["In ωB97X-D3(BJ) MoH(BH2NC(CH3)3)((CH3)3CN)(N(CH3)2)2 has a singlet form at least 77 kJ/mol lower, in which a new B–N bond has formed, so it may not last.", "Its highest saddle lies below the free reactants in electronic energy, where transition-state theory overstates the rate.", "At 100 °C and 1 bar a complex's free energy in ωB97M-V is 69 kJ/mol under both the free reactants' and the products'. So once collisions have cooled it the pair can be held there, and the products may come far more slowly than this rate, which counts only free reactants."]}, "run_times": ["search over shapes, conformers and spins, with the learned potential OrbMol-v2, 2 runs (47 to 51 atoms): 395 to 947 s each on 16 vCPUs (AMD EPYC).", "ωB97X-D3(BJ) relaxations and vibrations, and single points in four functionals, in PySCF, 2 runs (47 to 51 atoms): 9,578 to 19,881 s each on 32 vCPUs (Intel Xeon).", "search over shapes, conformers and spins, with the learned potential OrbMol-v2 (4 atoms): 12 s on 4 vCPUs (AMD EPYC).", "ωB97X-D3(BJ) relaxations and vibrations, and single points in four functionals, in PySCF (4 atoms): 14 s on 4 vCPUs (AMD EPYC).", "search for a reaction's path, with the learned potential OrbMol-v2 (51 atoms): 3,724 s on 16 vCPUs (AMD EPYC).", "ωB97X-D3(BJ) single points along a path, in PySCF (51 atoms): 1,286 s on 32 vCPUs (AMD EPYC).", "ωB97X-D3(BJ) saddle search and vibrations, and single points in four functionals, in PySCF (51 atoms): 19,056 s on 32 vCPUs (AMD EPYC).", "ωB97X-D3(BJ) relaxation of a complex, its vibrations, and single points in four functionals, in PySCF, 2 runs (51 atoms): 18,757 to 22,777 s each on 32 vCPUs (AMD EPYC, Intel Xeon)."]}